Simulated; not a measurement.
{"material": "P4₁2₁2 TeO₂(110) on P-3m1 ZrSe₂(0001)", "family": "junctions of semiconductors and insulators", "design": {"substrate": "ZrSe2", "film": "TeO2", "fit": 1}, "method": "One abrupt interface between two stoichiometric slabs in vacuum, at 0 K, with the film strained to the substrate. The bulk runs that line the slabs up are on that build too, but HSE06's edges are from an earlier one, and keep the places that they have there against the middle of r²SCAN+rVV10's gap. Indices are on the axes of each space group's standard setting. Each crystal was relaxed beforehand in r²SCAN+rVV10 in VASP. The learned potential PET-MAD ranked its faces and endings, and with D3 chose the arrangement, and but for magnetic metals and some other magnets set the film's thinning and inner displacements and each slab's far face, which DFT at first holds as they are. On earlier builds of our DFT code (PAW, 480 eV, dipole correction), r²SCAN+rVV10 first relaxed up to 6 Å on each side of the interface, and the same atoms of each slab alone, for up to three pairs of endings. The reported pair is the one that then had the highest work of separation less the cost of its two cuts, which is the potential's less what the bare slabs gain in DFT. Our DFT code's own optimiser moved every atom of the film, in the joined cell and alone, and the substrate's outer layers in the joined cell. The bare substrate stayed as it was. Band edges are those of the unstrained bulk crystals in HSE06, plus any spin–orbit shift, lined up by the atoms' potentials in each slab's middle, and followed to the interface along any field there. The spin–orbit shifts of ZrSe₂ and TeO₂ are from r²SCAN in VASP.", "check_against_measurements": {"summary": "The valence offsets were compared with published measurements on 103 pairs, whatever face was measured, and the conduction offsets on 40, many of them derived from measured gaps. They were 0.91 and 0.93 eV off (root mean square). Half of the valence offsets were within 0.38 eV, but 19 missed by over 1 eV, and the worst by 3.9 eV. Sorted afterwards, those with a face that is said to be made neutral by a partly filled plane, or with a warning of a field, did no better than predicting no change, and those with a gap of over 6 eV were about 1.2 eV off. The work and the dipole are unchecked. About a fifth of the library was added after this comparison: most of its magnets, ordered alloys and semimetals, every crystal of over 24 atoms, and those with Pr, Nd or a noble gas.", "properties": {"valence offset": {"bar": "missed, with a mean error in a change of 0.92 eV, against a bar of 0.35 and 1.76 for predicting no change", "least_change_taken_as_resolved": "0.95 eV"}, "conduction offset": {"bar": "missed, with a mean error in a change of 0.70 eV, against a bar of 0.35 and 1.42 for predicting no change", "least_change_taken_as_resolved": "0.95 eV"}}}, "warnings": ["Nothing tests how far the two crystals would react in time, or whether this interface could be grown. Other faces, endings or oxygen contents can give very different values."], "caution": "Some of these results are doubtful; see the notes after them.", "substrate": {"formula": "ZrSe2", "space_group": "P-3m1", "lattice_lengths_A": [3.796, 3.796, 6.192], "face": "(0001)", "cells_in_the_ending": 1, "outer_planes_before_relaxing": "Se, Zr at 1.6 Å", "on_the_relaxed_bare_face": "each element's outermost atom lies at a depth of 0.0 Å for Se and 1.6 Å for Zr", "hse06_gap_eV": 0.85, "r2scan_rvv10_gap_without_spin_orbit_coupling_eV": 0.61, "spin_orbit_coupling_included": true, "bare_ionisation_energy_eV": 5.94, "bare_electron_affinity_eV": 5.1}, "film": {"formula": "TeO2", "space_group": "P4_12_12", "lattice_lengths_A": [4.776, 4.776, 7.6], "face": "(110)", "cells_in_the_ending": 1, "outer_planes_before_relaxing": "Te₂, O₂ at 0.4 Å, O₂ at 1.3 Å, O₂ at 2.0 Å (the cut goes through a plane of Te₄, and leaves it partly filled, with Te₂)", "on_the_relaxed_bare_face": "each element's outermost atom lies at a depth of 0.0 Å for O and 0.6 Å for Te", "note": "The lattice lengths are the unstrained crystal's, and the bare levels the strained film's.", "hse06_gap_eV": 4.12, "r2scan_rvv10_gap_without_spin_orbit_coupling_eV": 3.46, "spin_orbit_coupling_included": true, "bare_ionisation_energy_eV": 6.06, "bare_electron_affinity_eV": 1.94}, "fit": "1 cell of TeO₂(110) on 4 of ZrSe₂(0001), with [1-10] along [1-100], in 49.9 Å² and 120 atoms; the film is strained by −0.1% and −2.7% in the plane, and started at −0.3% along its normal", "values": {"valence_offset_eV": -0.15, "conduction_offset_eV": 3.13, "work_of_separation_J_per_m2": 0.21, "shortest_distance_across_A": 3.32, "interface_dipole_eV": -0.03, "alignment": "between types I and II, as the two valence edges are nearly level"}, "standard_errors": {}, "definitions": {"valence_offset_eV": "The film's valence edge less the substrate's.", "conduction_offset_eV": "The film's conduction edge less the substrate's.", "work_of_separation_J_per_m2": "The energy to part the interface into two relaxed slabs, with the film still strained.", "shortest_distance_across_A": "The shortest distance between an atom of the substrate and one of the film.", "interface_dipole_eV": "How far joining raises the film's levels against the substrate's, from where a common vacuum level puts them."}, "search": ["the learned potential PET-MAD, with D3's dispersion, relaxed 32 placings of 2 pairs of endings, and has a work of separation of 0.31 J/m² for this one", "ZrSe₂ ends, before relaxing and in one cell of its face, in Se, Zr at 1.6 Å", "TeO₂ ends, before relaxing and in one cell of its face, in Te₂, O₂ at 0.4 Å, O₂ at 1.3 Å, O₂ at 2.0 Å (the cut goes through a plane of Te₄, and leaves it partly filled, with Te₂)", "TeO₂ is chiral, and the search may have laid it in either hand"], "other_endings": ["ranked 0.08 J/m² behind, while the films were nearly rigid, was the pair with TeO₂ ending in O, Te₂ at 0.5 Å, O at 0.8 Å, O₂ at 1.7 Å (the cut goes through a plane of TeO₂, and leaves it partly filled, with O)", "only the first pair of endings had its film freed, so the others' values aren't given"], "bonding": "shortest distance across 3.32 Å (O–Se, the film's atom first); contacts within 1.17 times their covalent radii and 0.7 Å of both atoms' shortest: none", "structure": {"cell_A": [[0.0, 6.575, 0.0], [-7.592, 0.0, 0.0], [0.0, 0.0, 60.48]], "symbols": "Se Zr Se Se Zr Se Se Zr Se Se Zr Se Se Zr Se Se Zr Se Se Zr Se Se Zr Se Se Zr Se Se Zr Se Se Zr Se Se Zr Se Se Zr Se Se Zr Se Se Zr Se Se Zr Se Te Te O O O O O O O O Te Te Te Te O O O O O O O O Te Te Te Te O O O O O O O O Te Te Te Te O O O O O O O O Te Te Te Te O O O O O O O O Te Te Te Te O O O O O O O O Te Te", "substrate_atoms": 48, "positions_from_the_learned_potential_A": [[-1.9, 1.1, 7.7], [-3.8, 6.57, 9.26], [-3.8, 2.19, 10.82], [-1.9, 1.1, 13.84], [-3.8, 0.0, 15.41], [-3.8, 2.19, 16.97], [-1.9, 1.1, 20.03], [-3.8, 0.0, 21.6], [-3.8, 2.19, 23.17], [-1.91, 1.12, 26.19], [-3.81, 6.57, 27.73], [-3.81, 2.22, 29.3], [-3.79, 4.38, 7.7], [-5.7, 3.28, 9.26], [-5.7, 5.48, 10.82], [-3.8, 4.38, 13.84], [-5.69, 3.29, 15.41], [-5.69, 5.48, 16.97], [-3.8, 4.38, 20.03], [-5.69, 3.29, 21.6], [-5.69, 5.48, 23.17], [-3.81, 4.4, 26.19], [-5.73, 3.32, 27.75], [-5.72, 5.51, 29.31], [-5.69, 1.1, 7.7], [-0.0, 6.57, 9.26], [-0.0, 2.19, 10.82], [-5.69, 1.1, 13.84], [0.0, 0.0, 15.41], [-0.0, 2.19, 16.97], [-5.69, 1.1, 20.03], [0.0, 0.0, 21.6], [-0.0, 2.19, 23.17], [-5.71, 1.13, 26.2], [-0.01, 0.04, 27.75], [-0.01, 2.23, 29.33], [-7.59, 4.38, 7.7], [-1.9, 3.28, 9.26], [-1.9, 5.48, 10.82], [-0.0, 4.38, 13.84], [-1.9, 3.29, 15.41], [-1.9, 5.48, 16.97], [-0.0, 4.38, 20.03], [-1.9, 3.29, 21.6], [-1.9, 5.48, 23.17], [-0.01, 4.42, 26.19], [-1.9, 3.31, 27.73], [-1.91, 5.5, 29.31], [-6.37, 1.09, 52.21], [-0.36, 4.58, 52.23], [-0.38, 0.12, 51.94], [-7.27, 2.62, 52.78], [-6.44, 4.66, 51.13], [-1.72, 4.09, 51.06], [-3.05, 0.73, 50.32], [-5.98, 1.58, 50.41], [-4.94, 5.79, 49.26], [-3.98, 3.24, 49.66], [-4.38, 1.23, 49.17], [-6.37, 4.59, 49.0], [-2.62, 4.44, 49.1], [-0.84, 1.24, 48.9], [-1.3, 3.2, 48.48], [-0.27, 5.74, 48.85], [-7.01, 1.52, 47.67], [-2.24, 0.75, 47.69], [-3.28, 4.12, 47.08], [-6.11, 4.95, 46.93], [-5.12, 2.51, 46.09], [-4.13, 6.54, 46.09], [-4.63, 4.53, 45.81], [-6.52, 1.32, 45.64], [-2.73, 1.16, 45.64], [-0.83, 4.52, 45.51], [-1.29, 6.54, 45.28], [-0.37, 2.5, 45.27], [-6.99, 4.87, 44.32], [-2.26, 4.17, 44.32], [-3.2, 0.77, 43.62], [-6.05, 1.72, 43.61], [-5.12, 5.8, 42.72], [-4.13, 3.25, 42.72], [-4.63, 1.24, 42.44], [-6.52, 4.6, 42.27], [-2.73, 4.45, 42.28], [-0.83, 1.23, 42.14], [-1.29, 3.26, 41.91], [-0.37, 5.79, 41.9], [-6.99, 1.58, 40.95], [-2.26, 0.89, 40.95], [-3.2, 4.06, 40.25], [-6.05, 5.01, 40.24], [-5.12, 2.51, 39.35], [-4.13, 6.54, 39.35], [-4.63, 4.53, 39.07], [-6.52, 1.32, 38.91], [-2.73, 1.16, 38.91], [-0.83, 4.52, 38.77], [-1.29, 6.54, 38.54], [-0.37, 2.5, 38.53], [-7.07, 4.91, 37.51], [-2.31, 4.12, 37.65], [-3.24, 0.9, 36.9], [-6.03, 1.76, 36.9], [-5.14, 5.85, 36.02], [-4.08, 3.32, 35.76], [-4.66, 1.25, 35.66], [-6.44, 4.58, 35.44], [-2.58, 4.47, 35.56], [-0.63, 1.22, 35.38], [-1.18, 3.23, 35.3], [-0.24, 5.77, 34.93], [-6.84, 1.7, 34.28], [-2.19, 0.88, 34.13], [-2.71, 4.47, 33.48], [-5.65, 4.82, 33.48], [-4.19, 2.38, 32.8], [-3.83, 6.47, 32.0], [-4.22, 4.44, 32.36], [-2.7, 1.33, 32.33]], "relaxed_positions_A": [[-1.9, 1.1, 7.7], [-3.8, 6.57, 9.26], [-3.8, 2.19, 10.82], [-1.9, 1.1, 13.84], [-3.8, 0.0, 15.41], [-3.8, 2.19, 16.97], [-1.9, 1.1, 20.03], [-3.8, 0.0, 21.6], [-3.8, 2.19, 23.17], [-1.88, 1.11, 26.22], [-3.78, 6.58, 27.79], [-3.78, 2.22, 29.34], [-3.79, 4.38, 7.7], [-5.7, 3.28, 9.26], [-5.7, 5.48, 10.82], [-3.8, 4.38, 13.84], [-5.69, 3.29, 15.41], [-5.69, 5.48, 16.97], [-3.8, 4.38, 20.03], [-5.69, 3.29, 21.6], [-5.69, 5.48, 23.17], [-3.78, 4.4, 26.22], [-5.68, 3.31, 27.78], [-5.68, 5.5, 29.34], [-5.69, 1.1, 7.7], [-0.0, 6.57, 9.26], [-0.0, 2.19, 10.82], [-5.69, 1.1, 13.84], [0.0, 0.0, 15.41], [0.0, 2.19, 16.97], [-5.69, 1.1, 20.03], [0.0, 0.0, 21.6], [0.0, 2.19, 23.17], [-5.68, 1.11, 26.22], [0.01, 0.02, 27.78], [0.02, 2.22, 29.35], [-7.59, 4.38, 7.7], [-1.9, 3.28, 9.26], [-1.9, 5.48, 10.82], [0.0, 4.38, 13.84], [-1.9, 3.29, 15.41], [-1.9, 5.48, 16.97], [0.0, 4.38, 20.03], [-1.9, 3.29, 21.6], [-1.9, 5.48, 23.17], [0.02, 4.4, 26.21], [-1.88, 3.31, 27.77], [-1.88, 5.49, 29.34], [-6.31, 0.29, 52.36], [-0.31, 3.77, 52.37], [-0.3, -0.68, 52.1], [-7.2, 1.81, 52.93], [-6.4, 3.83, 51.27], [-1.68, 3.32, 51.23], [-3.01, 0.06, 50.47], [-5.93, 0.83, 50.58], [-4.9, 5.07, 49.5], [-3.98, 2.52, 49.74], [-4.36, 0.49, 49.33], [-6.31, 3.87, 49.15], [-2.59, 3.7, 49.25], [-0.82, 0.49, 49.07], [-1.32, 2.44, 48.6], [-0.23, 5.0, 49.09], [-6.96, 0.78, 47.88], [-2.13, -0.07, 47.82], [-3.22, 3.58, 47.23], [-6.05, 4.38, 47.13], [-5.11, 1.92, 46.39], [-4.12, 5.94, 46.14], [-4.61, 3.91, 45.98], [-6.49, 0.74, 45.86], [-2.67, 0.54, 45.82], [-0.81, 3.95, 45.68], [-1.31, 5.95, 45.24], [-0.35, 1.92, 45.56], [-6.96, 4.27, 44.51], [-2.19, 3.46, 44.48], [-3.17, 0.49, 43.79], [-6.0, 1.29, 43.83], [-5.11, 5.39, 43.02], [-4.14, 2.85, 42.75], [-4.63, 0.82, 42.62], [-6.48, 4.22, 42.45], [-2.69, 4.03, 42.48], [-0.84, 0.86, 42.31], [-1.31, 2.86, 41.91], [-0.34, 5.4, 42.18], [-6.97, 1.19, 41.14], [-2.2, 0.38, 41.1], [-3.17, 3.99, 40.43], [-5.99, 4.79, 40.46], [-5.11, 2.31, 39.69], [-4.14, 6.33, 39.37], [-4.61, 4.31, 39.25], [-6.47, 1.14, 39.12], [-2.7, 0.94, 39.07], [-0.81, 4.34, 38.95], [-1.32, 6.33, 38.54], [-0.33, 2.31, 38.8], [-7.02, 4.68, 37.7], [-2.25, 3.87, 37.81], [-3.17, 0.9, 37.06], [-5.94, 1.74, 37.11], [-5.12, 5.81, 36.31], [-4.03, 3.26, 35.85], [-4.62, 1.19, 35.86], [-6.39, 4.55, 35.68], [-2.52, 4.39, 35.79], [-0.57, 1.19, 35.6], [-1.13, 3.18, 35.42], [-0.2, 5.73, 35.2], [-6.82, 1.61, 34.45], [-2.14, 0.84, 34.36], [-2.62, 4.46, 33.67], [-5.52, 4.92, 33.7], [-4.12, 2.38, 32.9], [-3.53, 6.47, 32.05], [-4.13, 4.47, 32.57], [-2.56, 1.38, 32.59]], "largest_force_eV_per_A": 0.008}, "notes_on_the_results": {"warnings": ["TeO₂'s bare levels, and so the dipole, are those of its partly filled plane, and may be far from a real surface's. So may the line-up, where the crystals hardly bond.", "In the joined cell, through much of the slab of TeO₂, some distances between neighbours have changed by about 0.3 Å beyond any strain, so it may no longer have the structure that is named.", "The film is thin, and has vacuum above it, so one under an electrode could keep more polarisation. Where the cell is wide enough, it may have lost its field by splitting into columns that are polarised in opposite directions, in a pattern that depends on the cell and can differ between the joined cell and the film alone. The comparison with measurements had nearly rigid films, and doesn't test a freed one.", "The pairs of endings were ranked with nearly rigid films, and another could come first if its film were freed too. The standard errors don't allow for that, or for a tie."]}, "run_times": ["structure search with the learned potential PET-MAD and D3 (120 atoms): 416 s on 16 vCPUs (AMD EPYC).", "r²SCAN+rVV10 potentials and edges of a bulk crystal in our DFT code, 2 runs (3 to 12 atoms): 5 to 6 s each on 16 vCPUs (AMD EPYC).", "HSE06 band edges of a bulk crystal in our DFT code, 2 runs (3 to 12 atoms): 7 to 10 s each on 16 vCPUs (AMD EPYC).", "r²SCAN+rVV10 relaxation of a slab in our DFT code, 5 runs (48 to 120 atoms): 82 to 416 s each on 16 vCPUs (Intel Xeon).", "r²SCAN+rVV10 single point of a slab in our DFT code, 5 runs (48 to 120 atoms): 60 to 566 s each on 16 vCPUs (Intel Xeon).", "r²SCAN+rVV10 single point of a slab in our DFT code, 2 runs (120 atoms): 185 to 648 s each on 16 vCPUs (AMD EPYC, Intel Xeon).", "r²SCAN+rVV10 single point of a slab in our DFT code, 3 runs (48 to 72 atoms): 83 to 129 s each on 8 vCPUs (AMD EPYC, Intel Xeon).", "potentials and band edges of a bulk crystal in our DFT code, in r²SCAN+rVV10, 2 runs (3 to 12 atoms): 4 to 21 s each on 16 vCPUs (AMD EPYC, Intel Xeon).", "r²SCAN+rVV10 relaxation of a slab in our DFT code, by its own optimiser (120 atoms): 318 s on 32 vCPUs (AMD EPYC).", "r²SCAN+rVV10 relaxation of a slab in our DFT code, by its own optimiser (72 atoms): 100 s on 16 vCPUs (Intel Xeon).", "HSE06 band edges of ZrSe₂, at listed points and over the zone, in our DFT code (3 atoms): 12 s on 16 vCPUs (AMD EPYC).", "HSE06 band edges of TeO₂, at listed points and over the zone, in our DFT code (12 atoms): 17 s on 16 vCPUs (AMD EPYC)."]}